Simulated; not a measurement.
{"title": "Ordered monolayers of R–COOH (R = 1H,1H,2H,2H-perfluorohexyl) on bare Pt(111)", "method": "Plane-wave PAW DFT in VASP 6.6.1, at 0 K with no vibrations. rev-vdW-DF2 relaxed the structures, and r²SCAN+rVV10, optB88-vdW and BEEF-vdW are single points on those. The three vdW-DFs use VASP's recommended PAW datasets at 500 eV, and r²SCAN+rVV10 harder ones at 600 eV. The single points have real-space projectors, a dipole correction and on a metal a finer mesh of k-points than the relaxations. Smearing is Gaussian, of 0.15 eV on a metal and otherwise 0.03, and energies are extrapolated to none. At each density, rigid molecules with extended chains were packed from random starts, the learned potential PET-MAD-S with D3 relaxed and varied the best of those, and DFT relaxed the lowest few. The free molecule is the lowest of up to four conformers, with its chain extended.", "known_errors": "This kind of calculation missed our marks against measured monolayers, each of which was compared at its measured density, or else at the one with the lowest energy per molecule. For 33 layers the change of work function was off by 0.5 to 0.6 eV (69 to 87%, by the functional), mostly too negative, which is about as poor as guessing one value. Only 8 of those were measured from a clean face, and there rev-vdW-DF2 was off by 0.4 eV (56%). The tilts of 22 were off by 23° (109%), mostly too large. The thicknesses of 13 were off by 18%, and the densities of 18 by 19%, both mostly too small. The energies are unchecked. A second, harder search of 55 random layers found a packing over 0.1 eV lower for 3 of them, by up to 0.3 eV (16%). It moved their changes of work function, which depend strongly on the packing, by about 0.14 eV (12%) on average, and by up to 1.6 eV. Finer k-points moved 16 layers' energies by at most 0.02 eV (0.3% on average). The layer is a perfect crystal with at most three molecules in its cell, on a flat face. So small a cell can space the heads unevenly, which overstates a layer's crowding. A real layer has disordered chains, domains and pinholes, and may rebuild the face, as thiolates do on Cu, Ag and Au by binding adatoms. The search started from the stated form of the head, with acidic protons free to move, so another form may be lower. No barrier to forming the layer, or to its falling apart, was calculated. The energies leave out the entropy that a gas loses on binding, and any solvent, so they don't by themselves say which density forms. ", "face": {"name": "bare Pt(111)", "made": "The slab was cut from the bulk crystal, with 4 atomic layers. The lowest 2 are held at the bulk's places. It keeps the lattice constants of r²SCAN+rVV10, and was relaxed again in each layer's own cell."}, "molecule": {"formula": "C₇H₅F₉O₂", "smiles": "OC(=O)CCC(F)(F)C(F)(F)C(F)(F)C(F)(F)F", "R": "1H,1H,2H,2H-perfluorohexyl"}, "equation": "R–COOH → RCOO* + ½ H₂", "notation": "* marks what is on the face, and a negative energy is downhill from the clean face and the gas. A tilt is from the face's normal, and the thickness runs from the clean face's highest atom to each molecule's highest, both other than H, and is averaged over the cell's molecules. The change of work function is that of the vacuum level over the face, against that under the slab.", "layers": [{"molecules_per_nm²": 3.75, "area_per_molecule_Å²": 26.7, "molecules_in_the_cell": 1, "k_points": "9×9", "energy_of_the_equation_per_molecule_eV": {"rev-vdW-DF2": -0.62, "r²SCAN+rVV10": -0.92, "optB88-vdW": -0.97, "BEEF-vdW": -0.37}, "energy_per_area_in_rev-vdW-DF2_eV_per_nm²": -2.3, "change_of_work_function_eV": {"rev-vdW-DF2": 0.02, "r²SCAN+rVV10": 0.05, "optB88-vdW": 0.08, "BEEF-vdW": 0.22}, "work_function_of_the_clean_slab_eV": {"rev-vdW-DF2": 5.97, "r²SCAN+rVV10": 5.82, "optB88-vdW": 5.98, "BEEF-vdW": 5.91}, "tilt_of_each_tail_degrees": [36], "thickness_Å": 10.3, "gauche_bonds_within_the_cell's_tails": 0, "each_molecule's_bonds_to_the_face_Å": ["O–Pt 2.13, O–Pt 2.13"], "packings_relaxed_with_the_potential": 74, "DFT's_other_packings_above_it_eV_per_molecule": [0.0, 0.02]}, {"molecules_per_nm²": 3.0, "area_per_molecule_Å²": 33.4, "molecules_in_the_cell": 1, "k_points": "6×9", "energy_of_the_equation_per_molecule_eV": {"rev-vdW-DF2": -0.67, "r²SCAN+rVV10": -0.95, "optB88-vdW": -0.98, "BEEF-vdW": -0.41}, "energy_per_area_in_rev-vdW-DF2_eV_per_nm²": -2.0, "change_of_work_function_eV": {"rev-vdW-DF2": -0.08, "r²SCAN+rVV10": -0.07, "optB88-vdW": -0.04, "BEEF-vdW": 0.08}, "work_function_of_the_clean_slab_eV": {"rev-vdW-DF2": 5.98, "r²SCAN+rVV10": 5.84, "optB88-vdW": 6.0, "BEEF-vdW": 5.92}, "tilt_of_each_tail_degrees": [52], "thickness_Å": 9.1, "gauche_bonds_within_the_cell's_tails": 0, "each_molecule's_bonds_to_the_face_Å": ["O–Pt 2.10, O–Pt 2.12"], "packings_relaxed_with_the_potential": 75, "DFT's_other_packings_above_it_eV_per_molecule": [0.0, 0.04]}, {"molecules_per_nm²": 2.5, "area_per_molecule_Å²": 40.0, "molecules_in_the_cell": 1, "k_points": "5×9", "energy_of_the_equation_per_molecule_eV": {"rev-vdW-DF2": -0.68, "r²SCAN+rVV10": -0.96, "optB88-vdW": -0.98, "BEEF-vdW": -0.37}, "energy_per_area_in_rev-vdW-DF2_eV_per_nm²": -1.7, "change_of_work_function_eV": {"rev-vdW-DF2": -0.17, "r²SCAN+rVV10": -0.15, "optB88-vdW": -0.12, "BEEF-vdW": -0.03}, "work_function_of_the_clean_slab_eV": {"rev-vdW-DF2": 5.97, "r²SCAN+rVV10": 5.83, "optB88-vdW": 5.98, "BEEF-vdW": 5.91}, "tilt_of_each_tail_degrees": [64], "thickness_Å": 7.6, "gauche_bonds_within_the_cell's_tails": 0, "each_molecule's_bonds_to_the_face_Å": ["O–Pt 2.09, O–Pt 2.11"], "packings_relaxed_with_the_potential": 80, "DFT's_other_packings_above_it_eV_per_molecule": [0.0, 0.03]}], "between_the_densities": {"molecules_per_nm²_with_the_lowest_energy_per_molecule": {"rev-vdW-DF2": 2.5, "r²SCAN+rVV10": 2.5, "optB88-vdW": 3.0, "BEEF-vdW": 3.0}, "one_density_is_within_0.05_eV_of_the_lowest_in_every_method": true, "energy_of_each_added_molecule_eV": {"from 2.50 to 3.00 per nm²": {"rev-vdW-DF2": -0.6, "r²SCAN+rVV10": -0.9, "optB88-vdW": -1.0, "BEEF-vdW": -0.6}, "from 3.00 to 3.75 per nm²": {"rev-vdW-DF2": -0.4, "r²SCAN+rVV10": -0.8, "optB88-vdW": -0.9, "BEEF-vdW": -0.2}}, "note": "An added molecule's energy is a small difference between two layers, which magnifies their errors several times."}, "structure_of_one_layer": {"molecules_per_nm²": 3.0, "cell_Å": [[-6.939, 2.404, 0.0], [0.0, -4.807, 0.0], [0.0, 0.0, 36.0]], "atoms_Å": ["Pt -1.39 -0.80 1.00 held", "Pt 0.00 -1.60 3.27 held", "Pt -5.55 0.00 5.54", "Pt -4.20 -0.77 7.90", "Pt -2.78 -3.21 1.00 held", "Pt -1.39 -4.01 3.27 held", "Pt -0.00 -0.00 5.50", "Pt -5.61 1.62 7.83", "Pt -5.55 1.60 1.00 held", "Pt -4.16 0.80 3.27 held", "Pt -2.79 0.02 5.55", "Pt -1.38 -0.79 7.79", "Pt 0.00 -3.21 1.00 held", "Pt -5.55 -1.60 3.27 held", "Pt -4.16 -2.37 5.61", "Pt -2.80 -3.19 7.91", "Pt -4.16 -0.80 1.00 held", "Pt -2.78 -1.60 3.27 held", "Pt -1.41 -2.41 5.55", "Pt -0.02 -3.19 7.82", "O -4.02 -5.40 9.99", "C -3.32 -4.49 10.55", "O -2.79 -3.46 10.00", "C -3.01 -4.71 12.01", "C -1.55 -5.19 12.13", "C -1.28 -5.64 13.55", "F -2.06 -6.75 13.84", "F -1.62 -4.66 14.44", "C 0.20 -6.05 13.82", "F 1.03 -5.07 13.35", "F 0.46 -7.19 13.10", "C 0.56 -6.31 15.33", "F -0.28 -7.26 15.82", "F 0.39 -5.15 16.03", "C 2.02 -6.78 15.61", "F 2.15 -7.04 16.92", "F 2.90 -5.81 15.27", "F 2.33 -7.90 14.91", "H -3.14 -3.77 12.56", "H -3.70 -5.46 12.40", "H -0.85 -4.38 11.86", "H -1.36 -6.05 11.45"]}, "run_times": ["rev-vdW-DF2 relaxation of a molecule in VASP, with the learned potential PET-MAD-S choosing the steps, 2 runs (23 atoms): 776 to 960 s each on 32 vCPUs (AMD EPYC).", "single points of a molecule in VASP, in rev-vdW-DF2, optB88-vdW, BEEF-vdW (23 atoms): 309 s on 32 vCPUs (AMD EPYC).", "single points of a molecule in VASP, in r²SCAN+rVV10 (23 atoms): 320 s on 32 vCPUs (AMD EPYC).", "rev-vdW-DF2 relaxation of a molecule in VASP, with the learned potential PET-MAD-S choosing the steps (2 atoms): 160 s on 8 vCPUs (AMD EPYC).", "single points of a molecule in VASP, in rev-vdW-DF2, optB88-vdW, BEEF-vdW (2 atoms): 206 s on 8 vCPUs (AMD EPYC).", "single points of a molecule in VASP, in r²SCAN+rVV10 (2 atoms): 183 s on 8 vCPUs (AMD EPYC).", "search over packings with the learned potential PET-MAD-S and D3, 3 runs (38 to 46 atoms): 203 to 386 s each on 16 vCPUs (AMD EPYC, Intel Xeon).", "rev-vdW-DF2 relaxation in VASP, with the learned potential PET-MAD-S choosing the steps, 17 runs (16 to 46 atoms): 602 to 3,047 s each on 16 vCPUs (AMD EPYC, Intel Xeon).", "single points in VASP, in rev-vdW-DF2, optB88-vdW, BEEF-vdW, 10 runs (16 to 46 atoms): 1,462 to 3,994 s each on 16 vCPUs (AMD EPYC, Intel Xeon).", "single points in VASP, in r²SCAN+rVV10, 6 runs (16 to 46 atoms): 1,807 to 7,057 s each on 32 vCPUs (AMD EPYC, Intel Xeon).", "single points in VASP, in rev-vdW-DF2, with spin, 3 runs (38 to 46 atoms): 971 to 1,260 s each on 16 vCPUs (AMD EPYC)."]}